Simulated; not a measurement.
{"material": "Fm-3m Rb₂S(111) on R-3m Ge₄As₂Te₇(0001)", "family": "junctions of semiconductors and insulators", "design": {"substrate": "Ge4As2Te7", "film": "Rb2S", "fit": 1}, "method": "One abrupt interface between two stoichiometric slabs in vacuum, at 0 K, with the film strained to the substrate. Indices are on the axes of each space group's standard setting. Each crystal was relaxed beforehand in r²SCAN+rVV10 in VASP. The learned potential PET-MAD ranked its faces and endings, and with D3 chose the arrangement, and but for magnetic metals and some other magnets set the film's thinning and inner displacements and each slab's far face, which DFT holds as they are. r²SCAN+rVV10 in our DFT code (PAW, 480 eV, dipole correction) relaxed up to 6 Å on each side of the interface, and the same atoms of each slab alone, for up to three pairs of endings. The values are those of the pair with the highest work of separation less the cost of its two cuts, which is the potential's less what the bare slabs gain in DFT. Band edges are those of the unstrained bulk crystals in HSE06, plus any spin–orbit shift, lined up by the atoms' potentials in each slab's middle, and followed to the interface along any field there. The spin–orbit shifts of Ge₄As₂Te₇ are HSE06's own, on that build. They're how far the whole zone's edges move, against the mean potential, when the coupling is turned on. The spin–orbit shifts of Rb₂S are from r²SCAN in VASP.", "check_against_measurements": {"summary": "The valence offsets were compared with published measurements on 103 pairs, whatever face was measured, and the conduction offsets on 40, many of them derived from measured gaps. They were 0.91 and 0.93 eV off (root mean square). Half of the valence offsets were within 0.38 eV, but 19 missed by over 1 eV, and the worst by 3.9 eV. Sorted afterwards, those with a face that is said to be made neutral by a partly filled plane, or with a warning of a field, did no better than predicting no change, and those with a gap of over 6 eV were about 1.2 eV off. The work and the dipole are unchecked. About a fifth of the library was added after this comparison: most of its magnets, ordered alloys and semimetals, every crystal of over 24 atoms, and those with Pr, Nd or a noble gas.", "properties": {"valence offset": {"bar": "missed, with a mean error in a change of 0.92 eV, against a bar of 0.35 and 1.76 for predicting no change", "least_change_taken_as_resolved": "0.95 eV"}, "conduction offset": {"bar": "missed, with a mean error in a change of 0.70 eV, against a bar of 0.35 and 1.42 for predicting no change", "least_change_taken_as_resolved": "0.95 eV"}}}, "known_limit": "Our DFT code often warns that a k-mesh, which is shifted off Γ, lacks the crystal's symmetry. For 107 bulk crystals with that warning, the HSE06 gaps were within 0.1 eV of VASP's. Its effect on the slabs is untested.", "warnings": ["Nothing tests how far the two crystals would react in time, or whether this interface could be grown. Other faces, endings or oxygen contents can give very different values."], "caution": "Some of these results are doubtful; see the notes after them.", "substrate": {"formula": "Ge4As2Te7", "space_group": "R-3m", "lattice_lengths_A": [4.142, 4.142, 70.963], "face": "(0001)", "cells_in_the_ending": 1, "outer_planes_before_relaxing": "Te, As at 1.5 Å", "on_the_relaxed_bare_face": "each element's outermost atom lies at a depth of 0.0 Å for Te, 1.5 Å for As and 5.0 Å for Ge", "hse06_gap_eV": 0.12, "r2scan_rvv10_gap_without_spin_orbit_coupling_eV": 0.11, "spin_orbit_coupling_included": true, "bare_ionisation_energy_eV": 4.48, "bare_electron_affinity_eV": 4.35}, "film": {"formula": "Rb2S", "space_group": "Fm-3m", "lattice_lengths_A": [7.717, 7.717, 7.717], "face": "(111)", "cells_in_the_ending": 1, "outer_planes_before_relaxing": "Rb, S at 1.1 Å, Rb at 2.2 Å", "on_the_relaxed_bare_face": "each element's outermost atom lies at a depth of 0.0 Å for Rb and 1.1 Å for S", "note": "The lattice lengths are the unstrained crystal's, and the bare levels the strained film's.", "hse06_gap_eV": 2.96, "r2scan_rvv10_gap_without_spin_orbit_coupling_eV": 2.27, "spin_orbit_coupling_included": true, "bare_ionisation_energy_eV": 3.47, "bare_electron_affinity_eV": 0.51}, "fit": "4 cells of Rb₂S(111) on 7 of Ge₄As₂Te₇(0001), with [01-1] along [41-50], in 104.0 Å² and 151 atoms; the film is strained by +0.4% and +0.4% in the plane and −0.4% along its normal", "values": {"valence_offset_eV": -0.35, "conduction_offset_eV": 2.49, "work_of_separation_J_per_m2": 0.22, "shortest_distance_across_A": 3.56, "interface_dipole_eV": -1.35, "alignment": "straddling (type I), with the lower conduction edge in Ge₄As₂Te₇ and the higher valence edge in Ge₄As₂Te₇"}, "standard_errors": {}, "definitions": {"valence_offset_eV": "The film's valence edge less the substrate's.", "conduction_offset_eV": "The film's conduction edge less the substrate's.", "work_of_separation_J_per_m2": "The energy to part the interface into two relaxed slabs, with the film still strained.", "shortest_distance_across_A": "The shortest distance between an atom of the substrate and one of the film.", "interface_dipole_eV": "How far joining raises the film's levels against the substrate's, from where a common vacuum level puts them."}, "search": ["the learned potential PET-MAD, with D3's dispersion, relaxed 32 placings, and has a work of separation of 0.37 J/m² for this one", "Ge₄As₂Te₇ ends, before relaxing and in one cell of its face, in Te, As at 1.5 Å", "Rb₂S ends, before relaxing and in one cell of its face, in Rb, S at 1.1 Å, Rb at 2.2 Å"], "other_endings": [], "bonding": "shortest distance across 3.56 Å (Rb–Te, the film's atom first); contacts within 1.17 times their covalent radii and 0.7 Å of both atoms' shortest: Rb–Te 6.7 per nm² at 3.56–4.01 Å", "structure": {"cell_A": [[-2.071, 10.762, 0.0], [-8.285, -7.175, 0.0], [0.0, 0.0, 57.6]], "symbols": "Te As Te Ge Te Ge Te Ge Te Ge Te As Te Te As Te Ge Te Ge Te Ge Te Ge Te As Te Te As Te Ge Te Ge Te Ge Te Ge Te As Te Te As Te Ge Te Ge Te Ge Te Ge Te As Te Te As Te Ge Te Ge Te Ge Te Ge Te As Te Te As Te Ge Te Ge Te Ge Te Ge Te As Te Te As Te Ge Te Ge Te Ge Te Ge Te As Te Rb S Rb Rb S Rb Rb S Rb Rb S Rb Rb S Rb Rb S Rb Rb S Rb Rb S Rb Rb S Rb Rb S Rb Rb S Rb Rb S Rb Rb S Rb Rb S Rb Rb S Rb Rb S Rb Rb S Rb Rb S Rb Rb S Rb Rb S Rb", "substrate_atoms": 91, "positions_from_the_learned_potential_A": [[-4.14, 7.18, 6.8], [-6.21, -1.2, 8.34], [-4.14, -2.39, 10.18], [-6.21, -3.59, 11.84], [-6.21, -1.2, 13.64], [-4.14, -2.39, 15.35], [-6.21, -3.59, 17.11], [-6.21, -1.2, 18.87], [-4.14, -2.39, 20.58], [-4.14, -0.0, 22.38], [-6.23, -1.2, 24.06], [-4.16, -2.41, 25.85], [-8.27, 0.03, 27.46], [-4.14, 0.0, 6.8], [-8.28, 2.39, 8.34], [-6.21, 1.2, 10.18], [-8.28, 0.0, 11.84], [-8.28, 2.39, 13.64], [-6.21, 1.2, 15.35], [-8.28, 0.0, 17.11], [-8.28, 2.39, 18.87], [-6.21, 1.2, 20.58], [-6.21, 3.59, 22.38], [-8.29, 2.4, 24.05], [-6.24, 1.19, 25.9], [-0.04, -0.01, 27.45], [-10.35, 3.59, 6.8], [-4.14, 2.39, 8.34], [-2.07, 1.2, 10.18], [-4.14, 0.0, 11.84], [-4.14, 2.39, 13.64], [-2.07, 1.2, 15.35], [-4.14, 0.0, 17.11], [-4.14, 2.39, 18.87], [-2.07, 1.2, 20.58], [-2.07, 3.59, 22.38], [-4.13, 2.39, 24.05], [-2.11, 1.19, 25.89], [-6.21, 3.6, 27.44], [-2.07, 3.59, 6.8], [-6.21, 5.98, 8.34], [-4.14, 4.78, 10.18], [-6.21, 3.59, 11.84], [-6.21, 5.98, 13.64], [-4.14, 4.78, 15.35], [-6.21, 3.59, 17.11], [-6.21, 5.98, 18.87], [-4.14, 4.78, 20.58], [-4.14, 7.17, 22.38], [-6.22, 5.97, 24.06], [-4.11, 4.78, 25.89], [-6.18, -3.62, 27.41], [-6.21, 3.59, 6.8], [-8.28, -4.78, 8.34], [-8.28, 4.78, 10.18], [-10.36, 3.59, 11.84], [-8.28, -4.78, 13.64], [-8.28, 4.78, 15.35], [0.0, 0.0, 17.11], [-8.28, -4.78, 18.87], [-8.28, 4.78, 20.58], [-6.21, -3.59, 22.38], [-8.29, -4.77, 24.07], [-8.26, 4.75, 25.89], [-2.08, 3.61, 27.48], [-6.21, -3.59, 6.8], [-2.07, 5.98, 8.34], [-8.28, -2.39, 10.18], [-2.07, 3.59, 11.84], [-2.07, 5.98, 13.64], [-8.28, -2.39, 15.35], [-2.07, 3.59, 17.11], [-2.07, 5.98, 18.87], [-8.28, -2.39, 20.58], [-8.28, -0.0, 22.38], [-2.07, 5.97, 24.06], [-8.28, -2.4, 25.9], [-4.15, 7.2, 27.35], [-8.28, 0.0, 6.8], [-2.07, -1.2, 8.34], [-2.07, 8.37, 10.18], [-4.14, 7.17, 11.84], [-2.07, -1.2, 13.64], [-2.07, 8.37, 15.35], [-4.14, 7.17, 17.11], [-2.07, -1.2, 18.87], [-2.07, 8.37, 20.58], [-0.0, -0.0, 22.38], [-2.06, -1.18, 24.07], [-2.07, 8.41, 25.89], [-4.19, -0.01, 27.4], [-8.21, 3.11, 50.8], [-3.04, 9.7, 49.65], [-9.25, 0.13, 48.5], [-3.03, 9.69, 46.28], [-9.24, 0.13, 45.17], [-8.21, 3.12, 44.06], [-9.24, 0.13, 41.84], [-8.21, 3.12, 40.73], [-3.03, 9.69, 39.62], [-8.21, 3.12, 37.4], [-3.03, 9.69, 36.29], [-9.24, 0.13, 35.15], [-3.03, 9.74, 32.86], [-9.27, 0.14, 31.91], [-8.23, 3.08, 30.56], [-3.03, 1.32, 50.8], [-6.14, 0.73, 49.65], [-4.07, -1.66, 48.5], [-6.13, 0.72, 46.28], [-4.06, -1.67, 45.17], [-3.03, 1.32, 44.06], [-4.06, -1.67, 41.84], [-3.03, 1.32, 40.73], [-6.13, 0.72, 39.62], [-3.03, 1.32, 37.4], [-6.13, 0.72, 36.29], [-4.07, -1.67, 35.13], [-6.13, 0.73, 32.88], [-4.08, -1.65, 31.87], [-3.01, 1.37, 30.58], [-7.17, -2.27, 50.8], [-2.0, 4.31, 49.65], [-8.21, -5.25, 48.5], [-1.99, 4.31, 46.28], [-8.21, -5.26, 45.17], [-7.17, -2.27, 44.06], [-8.21, -5.26, 41.84], [-7.17, -2.27, 40.73], [-1.99, 4.31, 39.62], [-7.17, -2.27, 37.4], [-1.99, 4.31, 36.29], [-8.2, -5.26, 35.11], [-1.98, 4.3, 32.89], [-8.21, -5.23, 31.84], [-7.22, -2.16, 30.58], [-4.07, 6.7, 50.8], [-7.18, 6.11, 49.65], [-5.1, 3.72, 48.5], [-7.17, 6.1, 46.28], [-5.1, 3.71, 45.17], [-4.06, 6.7, 44.06], [-5.1, 3.71, 41.84], [-4.06, 6.7, 40.73], [-7.17, 6.1, 39.62], [-4.06, 6.7, 37.4], [-7.17, 6.1, 36.29], [-5.11, 3.72, 35.15], [-7.2, 6.12, 32.83], [-5.11, 3.69, 31.9], [-4.07, 6.65, 30.82]], "relaxed_positions_A": [[-4.14, 7.18, 6.8], [-6.21, -1.2, 8.34], [-4.14, -2.39, 10.18], [-6.21, -3.59, 11.84], [-6.21, -1.2, 13.64], [-4.14, -2.39, 15.35], [-6.21, -3.59, 17.11], [-6.21, -1.2, 18.87], [-4.14, -2.39, 20.58], [-4.14, 0.0, 22.38], [-6.23, -1.2, 24.06], [-4.17, -2.41, 25.85], [-8.27, 0.02, 27.46], [-4.14, 0.0, 6.8], [-8.28, 2.39, 8.34], [-6.21, 1.2, 10.18], [-8.28, 0.0, 11.84], [-8.28, 2.39, 13.64], [-6.21, 1.2, 15.35], [-8.28, 0.0, 17.11], [-8.28, 2.39, 18.87], [-6.21, 1.2, 20.58], [-6.21, 3.59, 22.38], [-8.29, 2.39, 24.06], [-6.23, 1.19, 25.94], [-0.01, -0.0, 27.43], [-10.35, 3.59, 6.8], [-4.14, 2.39, 8.34], [-2.07, 1.2, 10.18], [-4.14, 0.0, 11.84], [-4.14, 2.39, 13.64], [-2.07, 1.2, 15.35], [-4.14, 0.0, 17.11], [-4.14, 2.39, 18.87], [-2.07, 1.2, 20.58], [-2.07, 3.59, 22.38], [-4.14, 2.39, 24.06], [-2.11, 1.21, 25.9], [-6.2, 3.59, 27.44], [-2.07, 3.59, 6.8], [-6.21, 5.98, 8.34], [-4.14, 4.78, 10.18], [-6.21, 3.59, 11.84], [-6.21, 5.98, 13.64], [-4.14, 4.78, 15.35], [-6.21, 3.59, 17.11], [-6.21, 5.98, 18.87], [-4.14, 4.78, 20.58], [-4.14, 7.17, 22.38], [-6.22, 5.97, 24.06], [-4.1, 4.79, 25.89], [-6.18, -3.62, 27.39], [-6.21, 3.59, 6.8], [-8.28, -4.78, 8.34], [-8.28, 4.78, 10.18], [-10.36, 3.59, 11.84], [-8.28, -4.78, 13.64], [-8.28, 4.78, 15.35], [0.0, 0.0, 17.11], [-8.28, -4.78, 18.87], [-8.28, 4.78, 20.58], [-6.21, -3.59, 22.38], [-8.29, -4.78, 24.07], [-8.26, 4.74, 25.9], [-2.07, 3.61, 27.45], [-6.21, -3.59, 6.8], [-2.07, 5.98, 8.34], [-8.28, -2.39, 10.18], [-2.07, 3.59, 11.84], [-2.07, 5.98, 13.64], [-8.28, -2.39, 15.35], [-2.07, 3.59, 17.11], [-2.07, 5.98, 18.87], [-8.28, -2.39, 20.58], [-8.28, 0.0, 22.38], [-2.07, 5.97, 24.07], [-8.27, -2.39, 25.91], [-4.14, 7.2, 27.34], [-8.28, 0.0, 6.8], [-2.07, -1.2, 8.34], [-2.07, 8.37, 10.18], [-4.14, 7.17, 11.84], [-2.07, -1.2, 13.64], [-2.07, 8.37, 15.35], [-4.14, 7.17, 17.11], [-2.07, -1.2, 18.87], [-2.07, 8.37, 20.58], [0.0, 0.0, 22.38], [-2.07, -1.18, 24.07], [-2.07, 8.42, 25.9], [-4.17, -0.02, 27.41], [-8.21, 3.12, 50.77], [-3.04, 9.7, 49.62], [-9.25, 0.13, 48.48], [-3.03, 9.7, 46.25], [-9.25, 0.13, 45.14], [-8.21, 3.12, 44.03], [-9.25, 0.13, 41.81], [-8.21, 3.12, 40.7], [-3.03, 9.7, 39.59], [-8.21, 3.12, 37.37], [-3.03, 9.7, 36.26], [-9.25, 0.13, 35.16], [-3.03, 9.73, 32.9], [-9.26, 0.14, 31.88], [-8.23, 3.09, 30.61], [-3.04, 1.32, 50.77], [-6.15, 0.73, 49.62], [-4.07, -1.66, 48.48], [-6.14, 0.73, 46.25], [-4.07, -1.66, 45.14], [-3.03, 1.32, 44.03], [-4.07, -1.66, 41.81], [-3.03, 1.32, 40.7], [-6.14, 0.73, 39.59], [-3.03, 1.32, 37.37], [-6.14, 0.73, 36.26], [-4.07, -1.66, 35.15], [-6.14, 0.73, 32.91], [-4.07, -1.64, 31.85], [-3.0, 1.37, 30.63], [-7.18, -2.26, 50.77], [-2.01, 4.32, 49.62], [-8.21, -5.25, 48.48], [-2.0, 4.31, 46.25], [-8.21, -5.25, 45.14], [-7.18, -2.26, 44.03], [-8.21, -5.25, 41.81], [-7.18, -2.26, 40.7], [-2.0, 4.31, 39.59], [-7.18, -2.26, 37.37], [-2.0, 4.31, 36.26], [-8.21, -5.25, 35.14], [-1.99, 4.3, 32.91], [-8.2, -5.23, 31.82], [-7.21, -2.19, 30.63], [-4.07, 6.7, 50.77], [-7.18, 6.11, 49.62], [-5.11, 3.72, 48.48], [-7.18, 6.11, 46.25], [-5.1, 3.72, 45.14], [-4.07, 6.71, 44.03], [-5.1, 3.72, 41.81], [-4.07, 6.71, 40.7], [-7.18, 6.11, 39.59], [-4.07, 6.71, 37.37], [-7.18, 6.11, 36.26], [-5.11, 3.71, 35.16], [-7.2, 6.11, 32.89], [-5.12, 3.69, 31.87], [-4.08, 6.67, 30.86]], "largest_force_eV_per_A": 0.031}, "notes_on_the_results": {"warnings": ["Spin–orbit coupling may close or invert Ge₄As₂Te₇'s gap, so its edges may be out by a few tenths of an eV.", "The comparison with measurements had no search of the whole zone, and took every spin–orbit shift from r²SCAN, so it doesn't test how the edges of Ge₄As₂Te₇ are found here."]}, "run_times": ["structure search with the learned potential PET-MAD and D3 (151 atoms): 165 s on 16 vCPUs (AMD EPYC).", "r²SCAN+rVV10 potentials and edges of a bulk crystal in our DFT code, 2 runs (3 to 13 atoms): 4 to 8 s each on 16 vCPUs (AMD EPYC).", "HSE06 band edges of a bulk crystal in our DFT code, 2 runs (3 to 13 atoms): 5 to 43 s each on 16 vCPUs (AMD EPYC).", "r²SCAN+rVV10 relaxation of a slab in our DFT code, 3 runs (60 to 151 atoms): 106 to 662 s each on 16 vCPUs (Intel Xeon).", "r²SCAN+rVV10 single point of a slab in our DFT code, 3 runs (60 to 151 atoms): 20 to 941 s each on 16 vCPUs (AMD EPYC, Intel Xeon).", "HSE06 band edges of Ge₄As₂Te₇, at listed points and over the zone, in our DFT code (13 atoms): 103 s on 16 vCPUs (AMD EPYC).", "HSE06 band edges of Ge₄As₂Te₇ over the zone, without and with spin–orbit coupling, each started from r²SCAN, in our DFT code (13 atoms): 436 s on 16 vCPUs (Intel Xeon).", "HSE06 band edges of Rb₂S, at listed points and over the zone, in our DFT code (3 atoms): 8 s on 16 vCPUs (Intel Xeon)."]}